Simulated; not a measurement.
{"series": "Clusters of 2 atoms on α-cristobalite SiO₂(101) with 4.9 Si–CH₃ per nm²", "what_changes": "the metal", "about": "These values are gathered from the members' own records, and the series may have further members that aren't given here. A pair of members is compared in the methods that have both. The methods disagree on it if two put it in opposite orders, each by more than any stated margin, and it's otherwise too close to tell if one is within that margin. Signs are counted likewise. A percentage is null where the mean size is within the margin. Agreement between methods doesn't show that they're right.", "quantities": [{"quantity": "heaped less flat, for the whole cluster (positive if flat is lower), in eV", "methods_and_checks": ["Slab DFT in our DFT code, on the lowest flat and heaped clusters that a search with learned potentials and DFT found. Each semilocal method relaxed those, and any hybrid's or VASP's values are single points. A positive binding is a gain. One that breaks or much stretches a bond of the slab counts as reacted, and is used only where no other was found, or where most clusters react. A cluster is heaped if an atom sits on top of others, or stands over 1.2 Å above one and clearly further from the slab, so an upright one counts. Any other is called flat, and can be tilted, puckered or even three-dimensional. Either may be a saddle. This method missed our own marks against measurements. In r²SCAN+rVV10, dimers' binding on metals had a median error of 47% (0.09 eV; always guessing the measured median gives 34%), too strong in 6 of 14, with the right sign in 10 of 11 changes over 0.1 eV. Lone atoms' binding, nearly all on metals, had a median error of 26% (0.53 eV; always guessing the measured median gives 15%), too strong in 21 of 26, with the right sign in 48 of 62 changes over 0.1 eV. Whether the flat cluster of six is the lower gave the observed wetting in 50 of 59 pairs, and wrongly said 'wets' in 9 and 'does not wet' in 0, while guessing that metals alone are wetted gets 50. No nitride, silica or passivated face was among these. The search can miss a form's lowest cluster, and the slab, its mesh or a sheet's cell can be too small. A search of twice the effort from another seed, on 25 random pairs whose surface mostly stays intact, ended over 0.1 eV lower for 8 of 129 structures and as much higher for 1 (by at most 1.2 eV, or 11% of that one's binding against free atoms). It found 6 forms that the first hadn't, and missed 3. With a denser mesh (and a metal one layer thicker) or a wider sheet, the binding per atom of 12 clusters of four against free atoms moved by at most 0.09 eV (2%). Heaped less flat moved by at most 0.11 eV (10% of its mean size), but for one case whose new search missed the lowest heap, by 2.0 eV."], "members": [{"member": "Co", "note": "A reacted structure lies 1.3 eV lower in r²SCAN+rVV10. Its own record lists doubts.", "r²SCAN+rVV10": -0.12, "HSE06+D3(BJ)": -0.26}, {"member": "Cu", "r²SCAN+rVV10": -0.26, "PBEsol": -0.2, "HSE06+D3(BJ)": -0.4}, {"member": "Ir", "note": "Its flat form's atoms differ in height by 0.9 Å, so that form isn't a level layer. A reacted structure lies 2.3 eV lower in r²SCAN+rVV10. Its own record lists doubts.", "r²SCAN+rVV10": -0.37, "PBEsol": -0.23, "rev-vdW-DF2": -0.3, "HSE06+D3(BJ)": -0.31}, {"member": "Mo", "note": "Its flat form's atoms differ in height by 0.8 Å, so that form isn't a level layer. Its own record lists doubts.", "r²SCAN+rVV10": -0.17, "PBEsol": -0.16, "rev-vdW-DF2": -0.13, "HSE06+D3(BJ)": -0.16}, {"member": "Rh", "note": "A reacted structure lies 1.9 eV lower in r²SCAN+rVV10. Its own record lists doubts.", "r²SCAN+rVV10": 0.45, "PBEsol": 1.03, "rev-vdW-DF2": 0.34, "HSE06+D3(BJ)": 0.39}, {"member": "Ru", "note": "Its flat form's atoms differ in height by 1.1 Å, so that form isn't a level layer. A reacted structure lies 1.7 eV lower in r²SCAN+rVV10. Its own record lists doubts.", "r²SCAN+rVV10": -0.3, "PBEsol": 0.06, "HSE06+D3(BJ)": -0.15}, {"member": "W", "note": "A reacted structure lies 0.8 eV lower in r²SCAN+rVV10. Its own record lists doubts.", "r²SCAN+rVV10": -0.09, "PBEsol": -0.21, "rev-vdW-DF2": -0.13, "HSE06+D3(BJ)": -0.09}], "agreement": {"margin": 0.05, "all methods": {"on_each_member's_sign": {"agree": 6, "disagree": 1}, "on_each_pair's_order": {"agree": 9, "disagree": 4, "too_close_to_tell": 8}}, "HSE06+D3(BJ) against r²SCAN+rVV10": {"on_each_member's_sign": {"agree": 7, "disagree": 0}, "on_each_pair's_order": {"agree": 14, "disagree": 2, "too_close_to_tell": 5}, "mean_difference": -0.0171, "mean_absolute_difference_as_percent_of_the_mean_size": 31.8, "mean_absolute_difference_in_changes_between_members_as_percent_of_their_mean_size": 44.4}, "PBEsol against r²SCAN+rVV10": {"on_each_member's_sign": {"agree": 5, "disagree": 1}, "on_each_pair's_order": {"agree": 7, "disagree": 2, "too_close_to_tell": 6}, "mean_difference": 0.172, "mean_absolute_difference_as_percent_of_the_mean_size": 77.4, "mean_absolute_difference_in_changes_between_members_as_percent_of_their_mean_size": 96.1}, "rev-vdW-DF2 against r²SCAN+rVV10": {"on_each_member's_sign": {"agree": 4, "disagree": 0}, "on_each_pair's_order": {"agree": 5, "disagree": 0, "too_close_to_tell": 1}, "mean_difference": -0.01, "mean_absolute_difference_as_percent_of_the_mean_size": 24.1, "mean_absolute_difference_in_changes_between_members_as_percent_of_their_mean_size": 24.4}}}, {"quantity": "binding per atom, against lone adatoms, in eV", "methods_and_checks": ["Slab DFT in our DFT code, on the lowest flat and heaped clusters that a search with learned potentials and DFT found. Each semilocal method relaxed those, and any hybrid's or VASP's values are single points. A positive binding is a gain. One that breaks or much stretches a bond of the slab counts as reacted, and is used only where no other was found, or where most clusters react. A cluster is heaped if an atom sits on top of others, or stands over 1.2 Å above one and clearly further from the slab, so an upright one counts. Any other is called flat, and can be tilted, puckered or even three-dimensional. Either may be a saddle. This method missed our own marks against measurements. In r²SCAN+rVV10, dimers' binding on metals had a median error of 47% (0.09 eV; always guessing the measured median gives 34%), too strong in 6 of 14, with the right sign in 10 of 11 changes over 0.1 eV. Lone atoms' binding, nearly all on metals, had a median error of 26% (0.53 eV; always guessing the measured median gives 15%), too strong in 21 of 26, with the right sign in 48 of 62 changes over 0.1 eV. Whether the flat cluster of six is the lower gave the observed wetting in 50 of 59 pairs, and wrongly said 'wets' in 9 and 'does not wet' in 0, while guessing that metals alone are wetted gets 50. No nitride, silica or passivated face was among these. The search can miss a form's lowest cluster, and the slab, its mesh or a sheet's cell can be too small. A search of twice the effort from another seed, on 25 random pairs whose surface mostly stays intact, ended over 0.1 eV lower for 8 of 129 structures and as much higher for 1 (by at most 1.2 eV, or 11% of that one's binding against free atoms). It found 6 forms that the first hadn't, and missed 3. With a denser mesh (and a metal one layer thicker) or a wider sheet, the binding per atom of 12 clusters of four against free atoms moved by at most 0.09 eV (2%). Heaped less flat moved by at most 0.11 eV (10% of its mean size), but for one case whose new search missed the lowest heap, by 2.0 eV."], "members": [{"member": "Co", "note": "A reacted structure lies 1.3 eV lower in r²SCAN+rVV10. Its own record lists doubts.", "r²SCAN+rVV10": 0.93, "PBEsol": 1.52, "rev-vdW-DF2": 1.35, "HSE06+D3(BJ)": 0.77}, {"member": "Cu", "r²SCAN+rVV10": 1.15, "PBEsol": 1.29, "rev-vdW-DF2": 1.22, "HSE06+D3(BJ)": 1.12}, {"member": "Ir", "note": "Its flat form's atoms differ in height by 0.9 Å, so that form isn't a level layer. A reacted structure lies 2.3 eV lower in r²SCAN+rVV10. Its own record lists doubts.", "r²SCAN+rVV10": 2.0, "PBEsol": 2.62, "rev-vdW-DF2": 2.43, "HSE06+D3(BJ)": 1.74}, {"member": "Mo", "note": "Its flat form's atoms differ in height by 0.8 Å, so that form isn't a level layer. Its own record lists doubts.", "r²SCAN+rVV10": 1.29, "PBEsol": 2.34, "rev-vdW-DF2": 2.18, "HSE06+D3(BJ)": 1.16}, {"member": "Rh", "note": "A reacted structure lies 1.9 eV lower in r²SCAN+rVV10. Its own record lists doubts.", "r²SCAN+rVV10": 0.36, "PBEsol": 0.29, "rev-vdW-DF2": 0.45, "HSE06+D3(BJ)": 0.24}, {"member": "Ru", "note": "Its flat form's atoms differ in height by 1.1 Å, so that form isn't a level layer. A reacted structure lies 1.7 eV lower in r²SCAN+rVV10. Its own record lists doubts.", "r²SCAN+rVV10": 0.99, "PBEsol": 0.93, "rev-vdW-DF2": 1.29, "HSE06+D3(BJ)": 0.77}, {"member": "W", "note": "A reacted structure lies 0.8 eV lower in r²SCAN+rVV10. Its own record lists doubts.", "r²SCAN+rVV10": 1.91, "PBEsol": 2.8, "rev-vdW-DF2": 2.61, "HSE06+D3(BJ)": 1.72}], "agreement": {"margin": 0.04, "all methods": {"on_each_member's_sign": {"agree": 7, "disagree": 0}, "on_each_pair's_order": {"agree": 16, "disagree": 4, "too_close_to_tell": 1}}, "PBEsol against r²SCAN+rVV10": {"on_each_member's_sign": {"agree": 7, "disagree": 0}, "on_each_pair's_order": {"agree": 18, "disagree": 3}, "mean_difference": 0.451, "mean_absolute_difference_as_percent_of_the_mean_size": 39.6, "mean_absolute_difference_in_changes_between_members_as_percent_of_their_mean_size": 79.9}, "rev-vdW-DF2 against r²SCAN+rVV10": {"on_each_member's_sign": {"agree": 7, "disagree": 0}, "on_each_pair's_order": {"agree": 17, "disagree": 4}, "mean_difference": 0.414, "mean_absolute_difference_as_percent_of_the_mean_size": 33.6, "mean_absolute_difference_in_changes_between_members_as_percent_of_their_mean_size": 53.1}, "HSE06+D3(BJ) against r²SCAN+rVV10": {"on_each_member's_sign": {"agree": 7, "disagree": 0}, "on_each_pair's_order": {"agree": 18, "disagree": 0, "too_close_to_tell": 3}, "mean_difference": -0.159, "mean_absolute_difference_as_percent_of_the_mean_size": 12.9, "mean_absolute_difference_in_changes_between_members_as_percent_of_their_mean_size": 13.2}}}, {"quantity": "energy per atom over the bulk metal, in eV", "methods_and_checks": ["Slab DFT in our DFT code, on the lowest flat and heaped clusters that a search with learned potentials and DFT found. Each semilocal method relaxed those, and any hybrid's or VASP's values are single points. A positive binding is a gain. One that breaks or much stretches a bond of the slab counts as reacted, and is used only where no other was found, or where most clusters react. A cluster is heaped if an atom sits on top of others, or stands over 1.2 Å above one and clearly further from the slab, so an upright one counts. Any other is called flat, and can be tilted, puckered or even three-dimensional. Either may be a saddle. This method missed our own marks against measurements. In r²SCAN+rVV10, dimers' binding on metals had a median error of 47% (0.09 eV; always guessing the measured median gives 34%), too strong in 6 of 14, with the right sign in 10 of 11 changes over 0.1 eV. Lone atoms' binding, nearly all on metals, had a median error of 26% (0.53 eV; always guessing the measured median gives 15%), too strong in 21 of 26, with the right sign in 48 of 62 changes over 0.1 eV. Whether the flat cluster of six is the lower gave the observed wetting in 50 of 59 pairs, and wrongly said 'wets' in 9 and 'does not wet' in 0, while guessing that metals alone are wetted gets 50. No nitride, silica or passivated face was among these. The search can miss a form's lowest cluster, and the slab, its mesh or a sheet's cell can be too small. A search of twice the effort from another seed, on 25 random pairs whose surface mostly stays intact, ended over 0.1 eV lower for 8 of 129 structures and as much higher for 1 (by at most 1.2 eV, or 11% of that one's binding against free atoms). It found 6 forms that the first hadn't, and missed 3. With a denser mesh (and a metal one layer thicker) or a wider sheet, the binding per atom of 12 clusters of four against free atoms moved by at most 0.09 eV (2%). Heaped less flat moved by at most 0.11 eV (10% of its mean size), but for one case whose new search missed the lowest heap, by 2.0 eV."], "members": [{"member": "Co", "note": "A reacted structure lies 1.3 eV lower in r²SCAN+rVV10. Its own record lists doubts.", "r²SCAN+rVV10": 3.42, "PBEsol": 3.84, "rev-vdW-DF2": 3.48}, {"member": "Cu", "r²SCAN+rVV10": 2.5, "PBEsol": 2.44, "rev-vdW-DF2": 2.12}, {"member": "Ir", "note": "Its flat form's atoms differ in height by 0.9 Å, so that form isn't a level layer. A reacted structure lies 2.3 eV lower in r²SCAN+rVV10. Its own record lists doubts.", "r²SCAN+rVV10": 4.95, "PBEsol": 5.22, "rev-vdW-DF2": 4.82}, {"member": "Mo", "note": "Its flat form's atoms differ in height by 0.8 Å, so that form isn't a level layer. Its own record lists doubts.", "r²SCAN+rVV10": 4.45, "PBEsol": 4.65, "rev-vdW-DF2": 4.35}, {"member": "Rh", "note": "A reacted structure lies 1.9 eV lower in r²SCAN+rVV10. Its own record lists doubts.", "r²SCAN+rVV10": 3.88, "PBEsol": 3.94, "rev-vdW-DF2": 3.96}, {"member": "Ru", "note": "Its flat form's atoms differ in height by 1.1 Å, so that form isn't a level layer. A reacted structure lies 1.7 eV lower in r²SCAN+rVV10. Its own record lists doubts.", "r²SCAN+rVV10": 4.88, "PBEsol": 5.26, "rev-vdW-DF2": 4.96}, {"member": "W", "note": "A reacted structure lies 0.8 eV lower in r²SCAN+rVV10. Its own record lists doubts.", "r²SCAN+rVV10": 6.11, "PBEsol": 6.12, "rev-vdW-DF2": 5.82}], "agreement": {"margin": 0.04, "all methods": {"on_each_member's_sign": {"agree": 7, "disagree": 0}, "on_each_pair's_order": {"agree": 20, "disagree": 1}}, "PBEsol against r²SCAN+rVV10": {"on_each_member's_sign": {"agree": 7, "disagree": 0}, "on_each_pair's_order": {"agree": 20, "disagree": 0, "too_close_to_tell": 1}, "mean_difference": 0.183, "mean_absolute_difference_as_percent_of_the_mean_size": 4.6, "mean_absolute_difference_in_changes_between_members_as_percent_of_their_mean_size": 16.1}, "rev-vdW-DF2 against r²SCAN+rVV10": {"on_each_member's_sign": {"agree": 7, "disagree": 0}, "on_each_pair's_order": {"agree": 20, "disagree": 1}, "mean_difference": -0.0971, "mean_absolute_difference_as_percent_of_the_mean_size": 3.7, "mean_absolute_difference_in_changes_between_members_as_percent_of_their_mean_size": 15.5}}}]}